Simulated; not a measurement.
{"series": "Adsorption of compounds of C on hydroxylated monoclinic HfO₂(-111), with 2.3 terminal OH, 2.3 bridging OH and 2.3 H₂O per nm²", "what_changes": "the ligands", "about": "These values are gathered from the members' own records, and the series may have further members that aren't given here. A pair of members is compared in the methods that have both. The methods disagree on it if two put it in opposite orders, each by more than any stated margin, and it's otherwise too close to tell if one is within that margin. Signs are counted likewise. A percentage is null where the mean size is within the margin. Agreement between methods doesn't show that they're right.", "quantities": [{"quantity": "adsorption energy, in eV", "methods_and_checks": ["Plane-wave PAW DFT, with one adsorbate in a periodic slab's cell. A learned potential proposed the poses, r²SCAN+rVV10 relaxed the best, and the other functionals took its lowest structure, which they relaxed again on metals and left as it was elsewhere, so another form may be lower in them. Each value is for the lowest structure found in which the adsorbate stays whole, counted from the clean slab and the free adsorbate, and is negative for binding. A member that reacted in every start, or in effect in its lowest structure, is missing. Reactions weren't searched for and no barrier was calculated, so a member with no remark on a lower product may be only metastable too. Members can also differ in their cell, as each one's coverage shows, and unlike surfaces in their slab's thickness and in how fully they're ended."], "members": [{"member": "CH4", "note": "0.8 per nm²; no bond to the surface; its class is unchecked against measurements", "r²SCAN+rVV10": -0.24, "rev-vdW-DF2": -0.17, "RPBE-D3": -0.21, "HSE06-D3": -0.25, "ωB97M-V": -0.25}, {"member": "CHF3", "note": "0.8 per nm²; F bonded to the surface's Hf at 2.56 Å; its class is unchecked against measurements", "r²SCAN+rVV10": -0.6, "rev-vdW-DF2": -0.43, "RPBE-D3": -0.33, "HSE06-D3": -0.47, "ωB97M-V": -0.58}, {"member": "CF4", "note": "0.8 per nm²; F partly bonded to the surface's Hf at 2.82 Å; its class is unchecked against measurements", "r²SCAN+rVV10": -0.34, "rev-vdW-DF2": -0.19, "RPBE-D3": -0.12, "HSE06-D3": -0.22, "ωB97M-V": -0.32}], "agreement": {"margin": 0.05, "all methods": {"on_each_member's_sign": {"agree": 3, "disagree": 0}, "on_each_pair's_order": {"agree": 2, "disagree": 1}}, "rev-vdW-DF2 against r²SCAN+rVV10": {"on_each_member's_sign": {"agree": 3, "disagree": 0}, "on_each_pair's_order": {"agree": 2, "disagree": 0, "too_close_to_tell": 1}, "mean_difference": 0.13, "mean_absolute_difference_as_percent_of_the_mean_size": 33.1, "mean_absolute_difference_in_changes_between_members_as_percent_of_their_mean_size": 27.8}, "RPBE-D3 against r²SCAN+rVV10": {"on_each_member's_sign": {"agree": 3, "disagree": 0}, "on_each_pair's_order": {"agree": 2, "disagree": 1}, "mean_difference": 0.173, "mean_absolute_difference_as_percent_of_the_mean_size": 44.1, "mean_absolute_difference_in_changes_between_members_as_percent_of_their_mean_size": 66.7}, "HSE06-D3 against r²SCAN+rVV10": {"on_each_member's_sign": {"agree": 3, "disagree": 0}, "on_each_pair's_order": {"agree": 2, "disagree": 0, "too_close_to_tell": 1}, "mean_difference": 0.08, "mean_absolute_difference_as_percent_of_the_mean_size": 22.0, "mean_absolute_difference_in_changes_between_members_as_percent_of_their_mean_size": 38.9}, "ωB97M-V against r²SCAN+rVV10": {"on_each_member's_sign": {"agree": 3, "disagree": 0}, "on_each_pair's_order": {"agree": 3, "disagree": 0}, "mean_difference": 0.01, "mean_absolute_difference_as_percent_of_the_mean_size": 4.2, "mean_absolute_difference_in_changes_between_members_as_percent_of_their_mean_size": 8.3}}}]}